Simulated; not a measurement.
{"material": "I4/m Hf₅Te₄(110) on P6₃mc ZnO(11-20)", "family": "metals on semiconductors and insulators", "design": {"substrate": "ZnO", "film": "Hf5Te4", "fit": 1}, "method": "One abrupt interface between two stoichiometric slabs in vacuum, at 0 K, with the film strained to the substrate. Each crystal was relaxed beforehand in r²SCAN+rVV10 in VASP. The learned potential PET-MAD ranked its faces and endings, and with D3 chose the arrangement, and but for a ferromagnet set the film's thinning and inner displacements and each slab's far face, which DFT holds as they are. r²SCAN+rVV10 in our DFT code (PAW, 480 eV, dipole correction) relaxed up to 6 Å on each side of the interface, and the same atoms of each slab alone, for up to three pairs of endings. The values are those of the pair with the highest work of separation less what its two cuts cost in the potential. Band edges are those of the unstrained bulk crystals in HSE06, plus any spin–orbit shift from r²SCAN in VASP, lined up by the atoms' potentials in each slab's middle, and followed to the interface along any field there.", "check_against_measurements": {"summary": "The barriers were compared with published measurements on 249 pairs, whatever face was measured and with a pair's two barriers related by its measured gap, and were 0.45 eV off for electrons and 0.53 for holes (root mean square), with the largest misses on wide gaps. Their differences between two substrates under one metal beat predicting none, though for electrons only narrowly without the gaps of over 5 eV, but those between two metals on one substrate didn't: they were 0.44 eV off against 0.38, though 70% of those measured at 0.2 eV or more had the right sign. The works were compared with those of 62 pairs, mostly from liquid drops on ceramics or glass and then raised by 28% (the median by which the solid metals' calculated surface energies exceed their liquids' measured surface tensions), and were 0.76 J/m² too high on average, most of all on nitrides, SiC and diamond, and their differences were worse than predicting none (1.04 against 0.54 J/m²). The dipole is unchecked. Where two metals' barriers were calculated to differ by 0.65 eV or more, the measured difference was typically a third of that, so a ranking of metals is the calculation's, and may not hold in real contacts. The 25 electron barriers that were calculated at 0.6 eV or less, with 1.5 eV or more for holes, were 0.5 eV too low on average. About a fifth of the library was added after this comparison: most of its magnets, ordered alloys and semimetals, every crystal of over 24 atoms, and those with Pr, Nd or a noble gas. Eleven electron barriers with those metals, seven of them Cr's, were then 0.77 eV off, or 0.43 without Cr on BN, which was 2.2 eV too low. Three more were stopped unfinished.", "properties": {"electron barrier": {"bar": "missed, with an error in a change of substrate of 0.63 eV, against a bar of 0.40 and 1.31 for predicting no change", "least_change_taken_as_resolved": "0.65 eV"}, "hole barrier": {"bar": "missed, with an error in a change of substrate of 0.80 eV, against a bar of 0.40 and 1.71 for predicting no change", "least_change_taken_as_resolved": "0.8 eV"}}, "failed": {"a barrier's change between two metals on one substrate": "an error of 0.44 eV, against a bar of 0.40 and 0.38 for predicting no change", "work of separation": "an error in a change of 1.04 J/m², against a bar of 0.45 and 0.54 for predicting no change"}}, "known_limit": "Against measurements of liquid metals on crystals with a gap, this method's works of separation did worse than predicting no change. They are those of ideal, clean faces, and can be many times the measured ones, above all on diamond, SiC and nitrides.", "warnings": ["Nothing tests whether the two crystals would react, or whether this interface could be grown. Other faces, endings or oxygen contents can give very different values."], "caution": "Some of these results are doubtful; see the notes after them.", "substrate": {"formula": "ZnO", "space_group": "P6_3mc", "lattice_lengths_A": [3.232, 3.232, 5.202], "face": "(11-20)", "cells_in_the_ending": 1, "outer_planes_before_relaxing": "Zn₂O₂, Zn₂O₂ at 1.6 Å", "hse06_gap_eV": 2.52, "spin_orbit_coupling_included": true, "bare_ionisation_energy_eV": 7.14, "bare_electron_affinity_eV": 4.62}, "film": {"formula": "Hf5Te4", "space_group": "I4/m", "lattice_lengths_A": [10.664, 10.664, 3.773], "face": "(110)", "cells_in_the_ending": 1, "outer_planes_before_relaxing": "HfTe, Te at 0.8 Å, Hf at 2.1 Å, Hf at 2.5 Å", "bare_work_function_eV": 3.55}, "fit": "3 cells of Hf₅Te₄(110) on 3 of ZnO(11-20), with [1-1-1] along [1-101], in 87.4 Å² and 222 atoms; the film is strained by +4.4% and −1.9% in the plane and −0.7% along its normal", "values": {"electron_barrier_eV": -0.1, "hole_barrier_eV": 2.62, "work_of_separation_J_per_m2": 1.29, "shortest_distance_across_A": 1.95, "interface_dipole_eV": -0.98}, "standard_errors": {"electron_barrier_eV": 0.2, "hole_barrier_eV": 0.2}, "definitions": {"electron_barrier_eV": "The substrate's conduction edge less the Fermi level.", "hole_barrier_eV": "The Fermi level less the substrate's valence edge.", "work_of_separation_J_per_m2": "The energy to part the interface into two relaxed slabs, with the film still strained.", "shortest_distance_across_A": "The shortest distance between an atom of the substrate and one of the film.", "interface_dipole_eV": "How far joining raises the film's levels against the substrate's, from where a common vacuum level puts them.", "standard_errors": "Rough allowances for tied endings, a field in a slab or charge in r²SCAN's bands. They aren't statistical, and leave out the method's own error."}, "search": ["the learned potential PET-MAD, with D3's dispersion, relaxed 32 placings, and has a work of separation of 1.37 J/m² for this one", "ZnO ends, before relaxing and in one cell of its face, in Zn₂O₂, Zn₂O₂ at 1.6 Å", "Hf₅Te₄ ends, before relaxing and in one cell of its face, in HfTe, Te at 0.8 Å, Hf at 2.1 Å, Hf at 2.5 Å"], "other_endings": [], "bonding": "shortest distance across 1.95 Å (Hf–O, the film's atom first); contacts within 1.17 times their covalent radii and 0.7 Å of both atoms' shortest: Hf–O 4.6 per nm² at 1.95–2.18 Å, Te–Zn 5.7 per nm² at 2.63–3.03 Å, Hf–Zn 1.1 per nm² at 2.70 Å", "structure": {"cell_A": [[5.202, 5.598, 0.0], [-10.404, 5.598, 0.0], [0.0, 0.0, 50.4]], "symbols": "Zn Zn O O Zn Zn O O Zn Zn O O Zn Zn O O Zn Zn O O Zn Zn O O Zn Zn O O Zn Zn O O Zn Zn O O Zn Zn O O Zn Zn O O Zn Zn O O Zn Zn O O Zn Zn O O Zn Zn O O Zn Zn O O Zn Zn O O Zn Zn O O Zn Zn O O Zn Zn O O Zn Zn O O Zn Zn O O Zn Zn O O Zn Zn O O Zn Zn O O Zn Zn O O Zn Zn O O Zn Zn O O Zn Zn O O Zn Zn O O Zn Zn O O Zn Zn O O Zn Zn O O Zn Zn O O Zn Zn O O Zn Zn O O Zn Zn O O Zn Zn O O Zn Zn O O Zn Zn O O Zn Zn O O Zn Zn O O Te Hf Te Hf Hf Hf Te Hf Te Te Hf Te Hf Hf Hf Te Hf Te Te Hf Te Hf Hf Hf Te Hf Te Te Hf Te Hf Hf Hf Te Hf Te Te Hf Te Hf Hf Hf Te Hf Te Te Hf Te Hf Hf Hf Te Hf Te", "substrate_atoms": 168, "positions_from_the_learned_potential_A": [[-5.34, 6.31, 7.61], [-7.94, 4.9, 7.62], [-1.96, 6.58, 7.37], [-4.56, 10.23, 7.37], [-5.2, 9.29, 8.94], [-2.6, 7.51, 8.94], [-1.97, 9.36, 8.99], [-4.57, 7.44, 8.99], [-5.21, 6.51, 10.62], [-7.81, 4.68, 10.62], [-1.98, 6.55, 10.59], [-4.58, 10.25, 10.59], [-5.2, 9.33, 12.21], [-2.6, 7.46, 12.21], [-1.97, 9.33, 12.21], [-4.57, 7.46, 12.21], [-5.2, 6.53, 13.82], [-7.8, 4.66, 13.82], [-1.97, 6.53, 13.82], [-4.57, 10.26, 13.82], [-5.2, 9.33, 15.44], [-2.6, 7.46, 15.44], [-1.97, 9.33, 15.44], [-4.57, 7.46, 15.44], [-5.2, 6.53, 17.06], [-7.8, 4.66, 17.06], [-1.97, 6.53, 17.06], [-4.57, 10.26, 17.06], [-5.2, 9.33, 18.67], [-2.6, 7.46, 18.67], [-1.97, 9.33, 18.67], [-4.57, 7.46, 18.67], [-5.2, 6.53, 20.29], [-7.8, 4.66, 20.29], [-1.97, 6.53, 20.29], [-4.57, 10.26, 20.29], [-5.2, 9.33, 21.91], [-2.6, 7.46, 21.91], [-1.97, 9.33, 21.91], [-4.57, 7.46, 21.91], [-5.2, 6.58, 23.53], [-7.82, 4.68, 23.48], [-2.0, 6.57, 23.56], [-4.58, 10.26, 23.52], [-5.22, 9.35, 25.1], [-2.66, 7.49, 25.18], [-2.06, 9.37, 25.16], [-4.64, 7.47, 25.23], [-5.18, 6.59, 26.89], [-7.88, 4.76, 26.73], [-2.04, 6.39, 26.67], [-4.65, 10.38, 26.73], [-5.26, 9.36, 28.2], [-1.91, 5.79, 28.63], [-2.22, 9.18, 28.25], [-4.51, 7.59, 28.48], [-0.14, 0.71, 7.61], [2.47, 4.9, 7.62], [-7.16, 6.58, 7.37], [0.64, 4.63, 7.37], [-0.0, 3.69, 8.94], [-7.8, 7.51, 8.94], [3.23, 3.76, 8.99], [0.63, 1.84, 8.99], [-0.01, 0.92, 10.62], [2.59, 4.68, 10.62], [-7.19, 6.55, 10.59], [0.62, 4.65, 10.59], [0.0, 3.73, 12.21], [-7.8, 7.46, 12.21], [3.23, 3.73, 12.21], [0.63, 1.87, 12.21], [0.0, 0.93, 13.82], [2.6, 4.66, 13.82], [-7.18, 6.53, 13.82], [0.63, 4.66, 13.82], [0.0, 3.73, 15.44], [-7.8, 7.46, 15.44], [3.23, 3.73, 15.44], [0.63, 1.87, 15.44], [0.0, 0.93, 17.06], [2.6, 4.66, 17.06], [-7.18, 6.53, 17.06], [0.63, 4.66, 17.06], [0.0, 3.73, 18.67], [-7.8, 7.46, 18.67], [3.23, 3.73, 18.67], [0.63, 1.87, 18.67], [0.0, 0.93, 20.29], [2.6, 4.66, 20.29], [-7.18, 6.53, 20.29], [0.63, 4.66, 20.29], [0.0, 3.73, 21.91], [-7.8, 7.46, 21.91], [3.23, 3.73, 21.91], [0.63, 1.87, 21.91], [0.0, 0.93, 23.5], [2.59, 4.62, 23.51], [-7.18, 6.54, 23.56], [0.62, 4.68, 23.53], [-0.02, 3.71, 25.11], [-7.8, 7.46, 25.16], [3.21, 3.73, 25.2], [0.63, 1.86, 25.13], [-0.06, 1.07, 26.78], [2.55, 4.7, 26.75], [-7.18, 6.6, 26.91], [0.62, 4.65, 26.72], [-0.14, 3.96, 28.46], [-8.06, 7.69, 28.22], [3.23, 3.85, 28.55], [0.48, 2.13, 28.3], [-0.14, 6.31, 7.61], [-2.74, 4.9, 7.62], [3.24, 6.58, 7.37], [-4.56, 4.63, 7.37], [-5.2, 3.69, 8.94], [-2.6, 1.91, 8.94], [-1.97, 3.76, 8.99], [0.63, 7.44, 8.99], [-0.01, 6.51, 10.62], [-2.61, 4.68, 10.62], [3.22, 6.55, 10.59], [-4.58, 4.65, 10.59], [-5.2, 3.73, 12.21], [-2.6, 1.87, 12.21], [-1.97, 3.73, 12.21], [0.63, 7.46, 12.21], [0.0, 6.53, 13.82], [-2.6, 4.66, 13.82], [3.23, 6.53, 13.82], [-4.57, 4.66, 13.82], [-5.2, 3.73, 15.44], [-2.6, 1.87, 15.44], [-1.97, 3.73, 15.44], [0.63, 7.46, 15.44], [0.0, 6.53, 17.06], [-2.6, 4.66, 17.06], [3.23, 6.53, 17.06], [-4.57, 4.66, 17.06], [-5.2, 3.73, 18.67], [-2.6, 1.87, 18.67], [-1.97, 3.73, 18.67], [0.63, 7.46, 18.67], [0.0, 6.53, 20.29], [-2.6, 4.66, 20.29], [3.23, 6.53, 20.29], [-4.57, 4.66, 20.29], [-5.2, 3.73, 21.91], [-2.6, 1.87, 21.91], [-1.97, 3.73, 21.91], [0.63, 7.46, 21.91], [-0.03, 6.52, 23.48], [-2.62, 4.71, 23.43], [3.23, 6.47, 23.49], [-4.6, 4.7, 23.53], [-5.31, 3.74, 25.04], [-2.65, 1.82, 25.02], [-1.99, 3.65, 24.98], [0.58, 7.5, 25.13], [-0.09, 6.45, 26.62], [-2.82, 4.61, 26.4], [3.17, 6.54, 26.71], [-4.76, 4.67, 26.75], [-5.48, 3.5, 28.07], [-2.74, 2.08, 28.05], [-2.16, 3.86, 28.1], [0.56, 7.35, 28.37], [-0.52, 5.22, 43.03], [2.2, 6.12, 42.6], [-3.74, 3.31, 42.3], [-2.57, 5.56, 40.93], [3.74, 4.84, 40.45], [-2.09, 2.23, 40.09], [-0.9, 4.51, 38.75], [-1.66, 7.27, 38.11], [-4.11, 2.63, 37.97], [-2.27, 6.13, 35.52], [0.48, 7.08, 35.38], [-1.97, 2.35, 34.81], [-0.82, 4.65, 33.45], [1.98, 5.77, 33.02], [-3.73, 3.17, 32.71], [-2.62, 5.5, 31.4], [0.06, 6.46, 30.32], [-2.3, 1.69, 30.64], [-3.98, 7.08, 43.03], [-1.27, 7.99, 42.6], [-7.21, 5.17, 42.3], [-6.04, 7.42, 40.93], [0.27, 6.7, 40.45], [-5.56, 4.09, 40.09], [-4.36, 6.37, 38.75], [-5.13, 9.13, 38.11], [-7.58, 4.49, 37.97], [-5.74, 7.99, 35.52], [-2.99, 8.95, 35.38], [-5.49, 4.27, 34.76], [-4.32, 6.56, 33.43], [-1.45, 7.67, 32.97], [-7.36, 5.11, 32.62], [-6.11, 7.38, 31.26], [-3.04, 8.13, 29.69], [-5.67, 3.76, 30.75], [2.95, 3.35, 43.03], [-4.74, 9.85, 42.6], [-0.28, 1.44, 42.3], [0.9, 3.69, 40.93], [-3.2, 8.57, 40.45], [-9.03, 5.96, 40.09], [-7.83, 8.24, 38.75], [1.81, 5.4, 38.11], [-0.65, 0.76, 37.97], [1.2, 4.26, 35.52], [3.95, 5.22, 35.38], [-8.95, 6.11, 34.81], [-7.78, 8.39, 33.42], [-4.93, 9.52, 32.98], [-0.3, 1.26, 32.63], [0.76, 3.64, 31.25], [3.4, 4.46, 30.58], [-9.37, 5.33, 30.39]], "relaxed_positions_A": [[-5.34, 6.31, 7.61], [-7.94, 4.9, 7.62], [-1.96, 6.58, 7.37], [-4.56, 10.23, 7.37], [-5.2, 9.29, 8.94], [-2.6, 7.51, 8.94], [-1.97, 9.36, 8.99], [-4.57, 7.44, 8.99], [-5.21, 6.51, 10.62], [-7.81, 4.68, 10.62], [-1.98, 6.55, 10.59], [-4.58, 10.25, 10.59], [-5.2, 9.33, 12.21], [-2.6, 7.46, 12.21], [-1.97, 9.33, 12.21], [-4.57, 7.46, 12.21], [-5.2, 6.53, 13.82], [-7.8, 4.66, 13.82], [-1.97, 6.53, 13.82], [-4.57, 10.26, 13.82], [-5.2, 9.33, 15.44], [-2.6, 7.46, 15.44], [-1.97, 9.33, 15.44], [-4.57, 7.46, 15.44], [-5.2, 6.53, 17.06], [-7.8, 4.66, 17.06], [-1.97, 6.53, 17.06], [-4.57, 10.26, 17.06], [-5.2, 9.33, 18.67], [-2.6, 7.46, 18.67], [-1.97, 9.33, 18.67], [-4.57, 7.46, 18.67], [-5.2, 6.53, 20.29], [-7.8, 4.66, 20.29], [-1.97, 6.53, 20.29], [-4.57, 10.26, 20.29], [-5.2, 9.33, 21.91], [-2.6, 7.46, 21.91], [-1.97, 9.33, 21.91], [-4.57, 7.46, 21.91], [-5.2, 6.58, 23.55], [-7.82, 4.69, 23.49], [-2.0, 6.58, 23.55], [-4.58, 10.26, 23.51], [-5.22, 9.35, 25.12], [-2.65, 7.5, 25.2], [-2.06, 9.37, 25.15], [-4.63, 7.47, 25.23], [-5.17, 6.59, 26.91], [-7.85, 4.75, 26.74], [-2.02, 6.36, 26.65], [-4.63, 10.38, 26.71], [-5.18, 9.4, 28.24], [-1.93, 5.76, 28.62], [-2.19, 9.17, 28.23], [-4.46, 7.57, 28.48], [-0.14, 0.71, 7.61], [2.47, 4.9, 7.62], [-7.16, 6.58, 7.37], [0.64, 4.63, 7.37], [-0.0, 3.69, 8.94], [-7.8, 7.51, 8.94], [3.23, 3.76, 8.99], [0.63, 1.84, 8.99], [-0.01, 0.92, 10.62], [2.59, 4.68, 10.62], [-7.19, 6.55, 10.59], [0.62, 4.65, 10.59], [0.0, 3.73, 12.21], [-7.8, 7.46, 12.21], [3.23, 3.73, 12.21], [0.63, 1.87, 12.21], [0.0, 0.93, 13.82], [2.6, 4.66, 13.82], [-7.18, 6.53, 13.82], [0.63, 4.66, 13.82], [0.0, 3.73, 15.44], [-7.8, 7.46, 15.44], [3.23, 3.73, 15.44], [0.63, 1.87, 15.44], [0.0, 0.93, 17.06], [2.6, 4.66, 17.06], [-7.18, 6.53, 17.06], [0.63, 4.66, 17.06], [0.0, 3.73, 18.67], [-7.8, 7.46, 18.67], [3.23, 3.73, 18.67], [0.63, 1.87, 18.67], [0.0, 0.93, 20.29], [2.6, 4.66, 20.29], [-7.18, 6.53, 20.29], [0.63, 4.66, 20.29], [0.0, 3.73, 21.91], [-7.8, 7.46, 21.91], [3.23, 3.73, 21.91], [0.63, 1.87, 21.91], [-0.0, 0.93, 23.51], [2.59, 4.62, 23.53], [-7.18, 6.55, 23.55], [0.62, 4.68, 23.52], [-0.01, 3.71, 25.12], [-7.8, 7.45, 25.18], [3.22, 3.73, 25.19], [0.64, 1.85, 25.11], [-0.04, 1.07, 26.79], [2.56, 4.69, 26.77], [-7.17, 6.6, 26.92], [0.63, 4.66, 26.69], [-0.13, 3.97, 28.46], [-8.03, 7.65, 28.31], [3.27, 3.85, 28.51], [0.52, 2.16, 28.26], [-0.14, 6.31, 7.61], [-2.74, 4.9, 7.62], [3.24, 6.58, 7.37], [-4.56, 4.63, 7.37], [-5.2, 3.69, 8.94], [-2.6, 1.91, 8.94], [-1.97, 3.76, 8.99], [0.63, 7.44, 8.99], [-0.01, 6.51, 10.62], [-2.61, 4.68, 10.62], [3.22, 6.55, 10.59], [-4.58, 4.65, 10.59], [-5.2, 3.73, 12.21], [-2.6, 1.87, 12.21], [-1.97, 3.73, 12.21], [0.63, 7.46, 12.21], [0.0, 6.53, 13.82], [-2.6, 4.66, 13.82], [3.23, 6.53, 13.82], [-4.57, 4.66, 13.82], [-5.2, 3.73, 15.44], [-2.6, 1.87, 15.44], [-1.97, 3.73, 15.44], [0.63, 7.46, 15.44], [0.0, 6.53, 17.06], [-2.6, 4.66, 17.06], [3.23, 6.53, 17.06], [-4.57, 4.66, 17.06], [-5.2, 3.73, 18.67], [-2.6, 1.87, 18.67], [-1.97, 3.73, 18.67], [0.63, 7.46, 18.67], [0.0, 6.53, 20.29], [-2.6, 4.66, 20.29], [3.23, 6.53, 20.29], [-4.57, 4.66, 20.29], [-5.2, 3.73, 21.91], [-2.6, 1.87, 21.91], [-1.97, 3.73, 21.91], [0.63, 7.46, 21.91], [-0.03, 6.53, 23.51], [-2.62, 4.72, 23.45], [3.23, 6.47, 23.48], [-4.59, 4.7, 23.52], [-5.31, 3.74, 25.06], [-2.65, 1.81, 25.04], [-1.98, 3.64, 24.95], [0.58, 7.5, 25.14], [-0.07, 6.47, 26.67], [-2.81, 4.58, 26.39], [3.19, 6.53, 26.7], [-4.76, 4.66, 26.75], [-5.43, 3.52, 28.15], [-2.69, 2.04, 28.11], [-2.16, 3.85, 28.07], [0.58, 7.35, 28.38], [-0.51, 5.24, 43.09], [2.2, 6.15, 42.66], [-3.74, 3.34, 42.35], [-2.56, 5.59, 40.98], [3.74, 4.87, 40.5], [-2.09, 2.26, 40.14], [-0.89, 4.54, 38.81], [-1.66, 7.3, 38.16], [-4.11, 2.66, 38.02], [-2.26, 6.16, 35.57], [0.48, 7.11, 35.43], [-1.97, 2.39, 34.88], [-0.78, 4.65, 33.5], [2.02, 5.79, 33.08], [-3.71, 3.16, 32.72], [-2.61, 5.52, 31.47], [0.08, 6.44, 30.3], [-2.25, 1.67, 30.68], [-3.98, 7.11, 43.09], [-1.26, 8.01, 42.66], [-7.21, 5.2, 42.35], [-6.03, 7.45, 40.98], [0.27, 6.73, 40.5], [-5.56, 4.12, 40.14], [-4.36, 6.4, 38.81], [-5.13, 9.16, 38.16], [-7.58, 4.52, 38.02], [-5.73, 8.02, 35.57], [-2.98, 8.98, 35.43], [-5.48, 4.3, 34.77], [-4.34, 6.62, 33.48], [-1.44, 7.69, 33.04], [-7.38, 5.13, 32.65], [-6.15, 7.42, 31.29], [-3.01, 8.13, 29.67], [-5.67, 3.77, 30.8], [2.96, 3.38, 43.09], [-4.73, 9.88, 42.66], [-0.27, 1.47, 42.35], [0.9, 3.72, 40.98], [-3.19, 8.6, 40.5], [-9.02, 5.99, 40.14], [-7.83, 8.27, 38.81], [1.81, 5.43, 38.16], [-0.64, 0.79, 38.02], [1.2, 4.29, 35.57], [3.95, 5.25, 35.43], [-8.94, 6.13, 34.86], [-7.78, 8.4, 33.48], [-4.94, 9.55, 33.02], [-0.29, 1.35, 32.71], [0.8, 3.66, 31.32], [3.37, 4.46, 30.51], [-9.4, 5.33, 30.44]], "largest_force_eV_per_A": 0.052}, "notes_on_the_results": {"warnings": ["The Fermi level has reached r²SCAN's own conduction band, whose carriers hold it back, so the barriers are less sure. The edges are read just behind the relaxed atoms.", "A negative barrier's size isn't reliable, since the edges were corrected after the charge had settled, and the k-mesh misses the band's extremum. It means that there is little or no barrier, and that the other is about the gap.", "The interface has rearranged, moving an atom of Zn in ZnO by 1.9 Å. The work includes that, and another search could end elsewhere."]}, "run_times": ["structure search with the learned potential PET-MAD and D3 (222 atoms): 453 s on 16 vCPUs (AMD EPYC).", "r²SCAN+rVV10 potentials and edges of a bulk crystal in our DFT code (4 atoms): 4 s on 16 vCPUs (AMD EPYC).", "HSE06 band edges of a bulk crystal in our DFT code (4 atoms): 13 s on 16 vCPUs (Intel Xeon).", "r²SCAN+rVV10 relaxation of a slab in our DFT code, 3 runs (54 to 222 atoms): 96 to 728 s each on 16 vCPUs (AMD EPYC).", "r²SCAN+rVV10 single point of a slab in our DFT code (222 atoms): 314 s on 60 vCPUs (AMD EPYC).", "r²SCAN+rVV10 single point of a slab in our DFT code, 2 runs (54 to 168 atoms): 68 to 460 s each on 16 vCPUs (AMD EPYC)."]}